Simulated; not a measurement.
{"formula": "V10Ge6C", "space_group": "P-31m", "property": "Bader charges", "method": {"name": "r²SCAN, with Bader's analysis of the density", "program": "our DFT code", "known_error": "In our tests on over 100 crystals, our DFT code's and VASP's mean charges of an element differed by 0.01 e in the median, and by about 0.3 e at most, in perchlorates, where our DFT code's match a calculation with all the electrons."}, "notes": ["Sites are numbered by element in the order of the structure's list, and are given only where an element's atoms differ by 0.05 e or more.", "A Bader charge is not an oxidation state: in a salt it's usually smaller, and in an alloy it also counts how the atoms share the space.", "Our own script averages the atoms' charges, and gives any maximum of the density on a bond between two like atoms of a non-metal or metalloid to those atoms.", "Electrons between the atoms, as in an electride, count as an atom's unless the density has a maximum there."], "caution": "The crystal's structure or ground state is in some doubt; see the notes after the results.", "values": {"mean_charges_e": {"V": 0.93, "Ge": -1.24, "C": -1.79}, "charges_of_unlike_sites_e": {"V1": 0.81, "V2": 0.78, "V3": 1.02}, "mean_basin_volumes_Å3": {"V": 10.5, "Ge": 17.8, "C": 11.1}}, "structure": {"cell": {"a": 7.247, "c": 4.892}, "sites": [["V", "2c", "1/3", "2/3", 0], ["V", "2d", "1/3", "2/3", 0.5], ["V", "6k", 0.2337, 0, 0.2437], ["Ge", "6k", 0.3984, 0, 0.745], ["C", "1a", 0, 0, 0]], "relaxed_in": "r²SCAN", "starting_structure": "a guess, made by putting other elements into another crystal's structure, and relaxing or resizing it with learned potentials"}, "ground_state": {"method": "r²SCAN", "program": "our DFT code", "energy_above_hull_meV_per_atom": 0, "magnetic_order": "ferrimagnetic", "kind_of_order_is_decided_in_this_method": false}, "notes_on_the_results": {"notes": ["The remaining notes are on the crystal's structure and ground state.", "The magnetic order is undecided, since the lowest states are too close to rank with confidence. DFT often gives a metal weak moments that the real one lacks, so this one's may not be real."]}, "run_times": {"this_property": ["Our DFT code, r²SCAN single point with Bader charges (17 atoms, 490 k-points, spin-polarised): 83 s on 16 vCPUs (AMD EPYC)."]}}